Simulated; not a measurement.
{"series": "Single impacts of Ar at 50 eV on Si(111), with one H on each top Si atom, along the normal", "what_changes": "the aim", "about": "These values are gathered from the members' own records, and the series may have further members that aren't given here. A pair of members is compared in the methods that have both. The methods disagree on it if two put it in opposite orders, each by more than any stated margin, and it's otherwise too close to tell if one is within that margin. Signs are counted likewise. A percentage is null where the mean size is within the margin. Agreement between methods doesn't show that they're right.", "quantities": [{"quantity": "the share of its energy that the projectile takes away, in %", "methods_and_checks": ["Each value is from one trajectory of a neutral atom into a slab at rest, by Born–Oppenheimer dynamics in VASP in the functional that is named. It hasn't been checked against measurements. The periodic cells are small, which can change what leaves and the damage. Such cells were tested against much larger ones with Ar, on a learned potential. Where either cell lost an atom off its top, both lost as many in about 70%. The counts of broken bonds differed by 28% of their mean. Bonds are judged by distance."], "members": [{"member": "a point 0.1 Å from the highest Si atom", "note": "In r²SCAN: The Ar is reflected, and keeps 2.46 eV (4.9% of its energy). Knocked off the top: H. Once relaxed, atoms of the slab that have moved by over 1 Å: 2 Si (the deepest began 7.0 Å beneath the host's top), of which 1 took a like atom's place. The furthest move is 6.95 Å. Bonds between its remaining atoms that are broken: 5 Si–Si. New ones: 9 Si–Si (2.34 to 2.70 Å). Its own record lists a doubt.", "r²SCAN": 4.9}, {"member": "point 1 of an evenly scattered sequence", "note": "In r²SCAN: The Ar hasn't left by the end, when it's 4.2 Å beneath the host's top, with 0.3 eV of kinetic energy. Knocked out through the back: Si. The impact reaches the slab's back, so the slab wasn't relaxed. Its own record lists a doubt.", "r²SCAN": 0.0}]}, {"quantity": "the projectile's greatest depth beneath the host's highest atom, in Å", "methods_and_checks": ["Each value is from one trajectory of a neutral atom into a slab at rest, by Born–Oppenheimer dynamics in VASP in the functional that is named. It hasn't been checked against measurements."], "members": [{"member": "a point 0.1 Å from the highest Si atom", "note": "Its own record lists a doubt.", "r²SCAN": 1.52}, {"member": "point 1 of an evenly scattered sequence", "note": "Its own record lists a doubt.", "r²SCAN": 4.57}]}, {"quantity": "the greatest kinetic energy of any of the slab's atoms, in eV", "methods_and_checks": ["Each value is from one trajectory of a neutral atom into a slab at rest, by Born–Oppenheimer dynamics in VASP in the functional that is named. It hasn't been checked against measurements."], "members": [{"member": "a point 0.1 Å from the highest Si atom", "note": "Its own record lists a doubt.", "r²SCAN": 21.42}, {"member": "point 1 of an evenly scattered sequence", "note": "Its own record lists a doubt.", "r²SCAN": 23.61}]}, {"quantity": "the potential energy at the step with the greatest force on the projectile, in eV", "methods_and_checks": ["Single points in VASP on structures from one r²SCAN trajectory for each member, counted from the slab at rest and the projectile far away. All the methods share those structures, and what an impact leaves is partly chance, so their agreement doesn't make a jump between members a trend. No such energy has been checked against a measurement."], "members": [{"member": "a point 0.1 Å from the highest Si atom", "note": "Its own record lists a doubt.", "r²SCAN": 12.82, "r²SCAN+rVV10": 12.71, "PBEsol": 12.24, "RPBE": 12.96}, {"member": "point 1 of an evenly scattered sequence", "note": "Its own record lists a doubt.", "r²SCAN": 26.64, "r²SCAN+rVV10": 26.42, "PBEsol": 25.28, "RPBE": 27.14}], "agreement": {"margin": 0.2, "all methods": {"on_each_member's_sign": {"agree": 2, "disagree": 0}, "on_each_pair's_order": {"agree": 1, "disagree": 0}}, "r²SCAN+rVV10 against r²SCAN": {"on_each_member's_sign": {"agree": 2, "disagree": 0}, "on_each_pair's_order": {"agree": 1, "disagree": 0}, "mean_difference": -0.165, "mean_absolute_difference_as_percent_of_the_mean_size": 0.8, "mean_absolute_difference_in_changes_between_members_as_percent_of_their_mean_size": 0.8}, "PBEsol against r²SCAN": {"on_each_member's_sign": {"agree": 2, "disagree": 0}, "on_each_pair's_order": {"agree": 1, "disagree": 0}, "mean_difference": -0.97, "mean_absolute_difference_as_percent_of_the_mean_size": 4.9, "mean_absolute_difference_in_changes_between_members_as_percent_of_their_mean_size": 5.6}, "RPBE against r²SCAN": {"on_each_member's_sign": {"agree": 2, "disagree": 0}, "on_each_pair's_order": {"agree": 1, "disagree": 0}, "mean_difference": 0.32, "mean_absolute_difference_as_percent_of_the_mean_size": 1.6, "mean_absolute_difference_in_changes_between_members_as_percent_of_their_mean_size": 2.6}}}]}